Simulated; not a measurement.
{"series": "Pairs of a vacancy of Hf with a defect between the sites in monoclinic HfO2, at the charge -1", "what_changes": "the partner", "about": "These values are gathered from the members' own records, and the series may have further members that aren't given here. A pair of members is compared in the methods that have both. The methods disagree on it if two put it in opposite orders, each by more than any stated margin, and it's otherwise too close to tell if one is within that margin. Signs are counted likewise. A percentage is null where the mean size is within the margin. Agreement between methods doesn't show that they're right.", "quantities": [{"quantity": "the relaxation volume with the Fermi level tied to the valence band's edge, in Å³", "methods_and_checks": ["Plane-wave PAW DFT, from supercells' stresses, with each method on its own lattice. Against measurements, and as a share of their mean size, HSE06 missed the volumes of 12 dopants in Si, Ge, GaAs and diamond by 20% on average, the pressure shifts of 16 levels in Si, Ge, GaAs and InP by 19%, and the traceless dipoles of 6 defects in Si and diamond by 26%, with every clear sign right. Most of those levels' shifts are largely the band's own. No other host was checked, and so no oxide or nitride."], "members": [{"member": "an interstitial H", "HSE06": 1.1}, {"member": "an interstitial Li", "HSE06": 1.2, "DD-r²SCAN": 3.2, "r²SCAN": 2.8}]}]}